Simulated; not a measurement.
{"series": "Wet etching by H₂O₂ with HCl, as an oxidant, with 3 further water molecules: Si(SiH₃)–SiH₃, with OH or F on the centre", "what_changes": "the number of F groups on the centre", "about": "These values are gathered from the members' own records, and the series may have further members that aren't given here. A pair of members is compared in the methods that have both. The methods disagree on it if two put it in opposite orders, each by more than any stated margin, and it's otherwise too close to tell if one is within that margin. Signs are counted likewise. A percentage is null where the mean size is within the margin. Agreement between methods doesn't show that they're right.", "quantities": [{"quantity": "the free-energy barrier at 25 °C, in kJ/mol, as the largest rise from the separate reactants, their complex or an intermediate", "methods_and_checks": ["Each cluster is a free molecule, whose name gives the bond that breaks after a dash, or as atoms 1 and 2 of its SMILES, and one step's rate isn't a film's etch rate. The functionals' values are def2-TZVPD single points by PySCF 2.15.1, in SMD water unless another continuum is named, on B3LYP-D4's structures, which a learned potential proposed, and with B3LYP-D4's vibrations. Any CCSD(T) is Psi4 1.11's DLPNO, with MP2's correction to the basis limit and ωB97M-V's solvation. The separate reactants are the cluster alone, and the etchant with its waters, each at 1 mol/L but for water, which is pure. Every method's barrier is along the path whose top is the lowest found by ωB97M-V, though it may start from a minimum beside that path, and every method's highest free energy is on that same path, which needn't be the lowest by the other methods. These calculations missed their check against measurements. ωB97M-V's barriers are 13 kJ/mol (17%) off on average for molecules in water, and order 49 of 53 clearly different pairs rightly, but its differences are about as far off as the measured ones are large. Against films' etch rates it's 27 kJ/mol (30%) off for Si, Ge and their compounds, and 44 (54%) too low for metals' oxides. It orders only 24 of 35 clear pairs of films rightly, and wrongly makes nitride faster than silica in dilute HF, and Ge slower than Si in H₂O₂.", "In our oxidations by peroxides, ωB97M-V is on average 14 kJ/mol (about 12% of the barrier) above CCSD(T) at 100 highest saddles whose O–O is over 1.7 Å, by up to 49, but on average level with it at 292 shorter ones. So a barrier with a long O–O is probably too high, and its choice between two mechanisms with unlike O–O lengths is unreliable.", "The products' complex is the lowest oxidised form that was found, which may lie further steps beyond the last saddle.", "The etchant's parts start together, and the cost of bringing them together from a dilute bath is left out."], "members": [{"member": "Si(SiH₃)(OH)₂–SiH₃", "note": "Oxidation in several steps. Its zero leaves out the coming together of Cl⁻, H₃O⁺ and H₂O₂ from a dilute bath, whose free energy is +42 kJ/mol by ωB97M-V at 1 mol/L, from three waters round each.", "ωB97M-V": 89.1, "PBE0-D3(BJ)": 72.9, "r²SCAN-D4": 51.8, "LC-ωPBE-D3(BJ)": 106.7, "ωB97M-V in C-PCM": 84.7}, {"member": "Si(SiH₃)F₂–SiH₃", "note": "Oxidation in several steps. Its zero leaves out the coming together of Cl⁻, H₃O⁺ and H₂O₂ from a dilute bath, whose free energy is +42 kJ/mol by ωB97M-V at 1 mol/L, from three waters round each.", "ωB97M-V": 77.0, "PBE0-D3(BJ)": 70.5, "r²SCAN-D4": 42.3, "LC-ωPBE-D3(BJ)": 92.7, "ωB97M-V in C-PCM": 88.0}], "agreement": {"margin": 4.0, "all methods": {"on_each_member's_sign": {"agree": 2, "disagree": 0}, "on_each_pair's_order": {"agree": 0, "disagree": 0, "too_close_to_tell": 1}}, "PBE0-D3(BJ) against ωB97M-V": {"on_each_member's_sign": {"agree": 2, "disagree": 0}, "on_each_pair's_order": {"agree": 0, "disagree": 0, "too_close_to_tell": 1}, "mean_difference": -11.3, "mean_absolute_difference_as_percent_of_the_mean_size": 13.7, "mean_absolute_difference_in_changes_between_members_as_percent_of_their_mean_size": 80.2}, "r²SCAN-D4 against ωB97M-V": {"on_each_member's_sign": {"agree": 2, "disagree": 0}, "on_each_pair's_order": {"agree": 1, "disagree": 0}, "mean_difference": -36.0, "mean_absolute_difference_as_percent_of_the_mean_size": 43.3, "mean_absolute_difference_in_changes_between_members_as_percent_of_their_mean_size": 21.5}, "LC-ωPBE-D3(BJ) against ωB97M-V": {"on_each_member's_sign": {"agree": 2, "disagree": 0}, "on_each_pair's_order": {"agree": 1, "disagree": 0}, "mean_difference": 16.7, "mean_absolute_difference_as_percent_of_the_mean_size": 20.0, "mean_absolute_difference_in_changes_between_members_as_percent_of_their_mean_size": 15.7}, "ωB97M-V in C-PCM against ωB97M-V": {"on_each_member's_sign": {"agree": 2, "disagree": 0}, "on_each_pair's_order": {"agree": 0, "disagree": 0, "too_close_to_tell": 1}, "mean_difference": 3.3, "mean_absolute_difference_as_percent_of_the_mean_size": 9.3, "mean_absolute_difference_in_changes_between_members_as_percent_of_their_mean_size": 127.3}}}, {"quantity": "the path's highest free energy above the separate reactants at 25 °C, in kJ/mol", "methods_and_checks": ["Each cluster is a free molecule, whose name gives the bond that breaks after a dash, or as atoms 1 and 2 of its SMILES, and one step's rate isn't a film's etch rate. The functionals' values are def2-TZVPD single points by PySCF 2.15.1, in SMD water unless another continuum is named, on B3LYP-D4's structures, which a learned potential proposed, and with B3LYP-D4's vibrations. Any CCSD(T) is Psi4 1.11's DLPNO, with MP2's correction to the basis limit and ωB97M-V's solvation. The separate reactants are the cluster alone, and the etchant with its waters, each at 1 mol/L but for water, which is pure. Every method's barrier is along the path whose top is the lowest found by ωB97M-V, though it may start from a minimum beside that path, and every method's highest free energy is on that same path, which needn't be the lowest by the other methods. These calculations missed their check against measurements. ωB97M-V's barriers are 13 kJ/mol (17%) off on average for molecules in water, and order 49 of 53 clearly different pairs rightly, but its differences are about as far off as the measured ones are large. Against films' etch rates it's 27 kJ/mol (30%) off for Si, Ge and their compounds, and 44 (54%) too low for metals' oxides. It orders only 24 of 35 clear pairs of films rightly, and wrongly makes nitride faster than silica in dilute HF, and Ge slower than Si in H₂O₂.", "In our oxidations by peroxides, ωB97M-V is on average 14 kJ/mol (about 12% of the barrier) above CCSD(T) at 100 highest saddles whose O–O is over 1.7 Å, by up to 49, but on average level with it at 292 shorter ones. So a barrier with a long O–O is probably too high, and its choice between two mechanisms with unlike O–O lengths is unreliable.", "The products' complex is the lowest oxidised form that was found, which may lie further steps beyond the last saddle.", "The etchant's parts start together, and the cost of bringing them together from a dilute bath is left out."], "members": [{"member": "Si(SiH₃)(OH)₂–SiH₃", "ωB97M-V": 89.1, "PBE0-D3(BJ)": 72.9, "r²SCAN-D4": 51.8, "LC-ωPBE-D3(BJ)": 106.7, "ωB97M-V in C-PCM": 84.7}, {"member": "Si(SiH₃)F₂–SiH₃", "ωB97M-V": 77.0, "PBE0-D3(BJ)": 70.5, "r²SCAN-D4": 42.3, "LC-ωPBE-D3(BJ)": 92.7, "ωB97M-V in C-PCM": 88.0}], "agreement": {"margin": 4.0, "all methods": {"on_each_member's_sign": {"agree": 2, "disagree": 0}, "on_each_pair's_order": {"agree": 0, "disagree": 0, "too_close_to_tell": 1}}, "PBE0-D3(BJ) against ωB97M-V": {"on_each_member's_sign": {"agree": 2, "disagree": 0}, "on_each_pair's_order": {"agree": 0, "disagree": 0, "too_close_to_tell": 1}, "mean_difference": -11.3, "mean_absolute_difference_as_percent_of_the_mean_size": 13.7, "mean_absolute_difference_in_changes_between_members_as_percent_of_their_mean_size": 80.2}, "r²SCAN-D4 against ωB97M-V": {"on_each_member's_sign": {"agree": 2, "disagree": 0}, "on_each_pair's_order": {"agree": 1, "disagree": 0}, "mean_difference": -36.0, "mean_absolute_difference_as_percent_of_the_mean_size": 43.3, "mean_absolute_difference_in_changes_between_members_as_percent_of_their_mean_size": 21.5}, "LC-ωPBE-D3(BJ) against ωB97M-V": {"on_each_member's_sign": {"agree": 2, "disagree": 0}, "on_each_pair's_order": {"agree": 1, "disagree": 0}, "mean_difference": 16.7, "mean_absolute_difference_as_percent_of_the_mean_size": 20.0, "mean_absolute_difference_in_changes_between_members_as_percent_of_their_mean_size": 15.7}, "ωB97M-V in C-PCM against ωB97M-V": {"on_each_member's_sign": {"agree": 2, "disagree": 0}, "on_each_pair's_order": {"agree": 0, "disagree": 0, "too_close_to_tell": 1}, "mean_difference": 3.3, "mean_absolute_difference_as_percent_of_the_mean_size": 9.3, "mean_absolute_difference_in_changes_between_members_as_percent_of_their_mean_size": 127.3}}}]}